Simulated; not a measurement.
{"formula": "RbPoO2(OH)", "space_group": "P-1", "property": "band gap", "method": {"name": "HSE06, without phonons or spin–orbit coupling, but for the values that name the coupling", "program": "dft", "known_error": "We have no test against measurement on compounds of Po or At, and in our tests on 56 of Tl, Pb or Bi, HSE06 without spin–orbit coupling missed the measured gap by 0.5 eV on average, and was usually too wide."}, "notes": ["The change that spin–orbit coupling makes to the gap is from HSE06 made self-consistent with it.", "In our tests on 16 gaps under 4 eV, HSE06 with the coupling was 0.2 eV narrower than measured on average, and it can be 1 eV narrower in an ionic crystal.", "Coordinates of k are in the reciprocal axes of the conventional cell.", "The remaining notes are on the crystal's structure and ground state.", "Nearly all the compounds of Po from which the hull is built are copies of like elements' compounds, so a missing competing phase is likelier than usual."], "values": {"band_gap_eV": 4.44, "gap_type": "indirect", "valence_top_at": "zone-boundary point k = (0.5, 0, 0)", "conduction_bottom_at": "zone-boundary point k = (0, 0.5, 0)", "least_direct_gap_eV": 4.79, "least_direct_gap_at": "zone-boundary point k = (0, 0.5, 0)", "band_gap_with_spin_orbit_eV": 4.06, "least_direct_gap_with_spin_orbit_eV": 4.43}, "structure": {"cell": {"a": 5.863, "b": 6.975, "c": 6.53, "alpha": 117.89, "beta": 114.54, "gamma": 93.41}, "sites": [["Rb", "2i", 0.1151, 0.3995, 0.2449], ["Po", "2i", 0.3487, 0.0432, 0.6817], ["O", "2i", 0.1462, 0.231, 0.5817], ["O", "2i", 0.3088, 0.8123, 0.2812], ["O", "2i", 0.4646, 0.7038, 0.8749], ["H", "2i", 0.3872, 0.5463, 0.8153]], "relaxed_in": "r²SCAN", "starting_structure": "a guess, made by putting other elements into another crystal's structure, with its cell estimated from like compounds, by learned potentials and a fit to DFT's volumes"}, "ground_state": {"method": "r²SCAN", "program": "dft", "energy_above_hull_meV_per_atom": 0, "band_gap_eV": 3.7, "band_gap_with_spin_orbit_eV": 3.31, "magnetic_order": "none"}, "run_times": {"this_property": ["HSE06 single point with band energies, 2 runs (12 atoms): 10 s (3×3×3 k-mesh, bands at 2 k-points) and 22 s (36 k-points, bands at 5 k-points) on 16 vCPUs.", "HSE06+SOC single point with band energies (12 atoms, 3×3×3 k-mesh, bands at 2 k-points): 6.7 min on 16 vCPUs (Intel Xeon).", "Together these used 1.9 vCPU-hours."]}}